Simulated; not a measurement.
{"series": "Pairs of a vacancy of O with a defect on a site of Be in wurtzite BeO, at the charge 0", "what_changes": "the partner", "about": "These values are gathered from the members' own records, and the series may have further members that aren't given here. A pair of members is compared in the methods that have both. The methods disagree on it if two put it in opposite orders, each by more than any stated margin, and it's otherwise too close to tell if one is within that margin. Signs are counted likewise. A percentage is null where the mean size is within the margin. Agreement between methods doesn't show that they're right.", "quantities": [{"quantity": "the relaxation volume, in Å³", "methods_and_checks": ["Plane-wave PAW DFT, from supercells' stresses, with each method on its own lattice. Against measurements, and as a share of their mean size, HSE06 missed the volumes of 12 dopants in Si, Ge, GaAs and diamond by 20% on average, the pressure shifts of 16 levels in Si, Ge, GaAs and InP by 19%, and the traceless dipoles of 6 defects in Si and diamond by 26%, with every clear sign right. Most of those levels' shifts are largely the band's own. No other host was checked, and so no oxide or nitride."], "members": [{"member": "Li on a site of Be", "HSE06": 4.3, "DD-r²SCAN": 4.1, "r²SCAN": 4.1}, {"member": "a vacancy of Be", "HSE06": 5.2, "DD-r²SCAN": 4.9, "r²SCAN": 4.9}], "agreement": {"margin": 0.7, "all methods": {"on_each_member's_sign": {"agree": 2, "disagree": 0}, "on_each_pair's_order": {"agree": 1, "disagree": 0}}, "DD-r²SCAN against HSE06": {"on_each_member's_sign": {"agree": 2, "disagree": 0}, "on_each_pair's_order": {"agree": 1, "disagree": 0}, "mean_difference": -0.25, "mean_absolute_difference_as_percent_of_the_mean_size": 5.3, "mean_absolute_difference_in_changes_between_members_as_percent_of_their_mean_size": 11.1}, "r²SCAN against HSE06": {"on_each_member's_sign": {"agree": 2, "disagree": 0}, "on_each_pair's_order": {"agree": 1, "disagree": 0}, "mean_difference": -0.25, "mean_absolute_difference_as_percent_of_the_mean_size": 5.3, "mean_absolute_difference_in_changes_between_members_as_percent_of_their_mean_size": 11.1}}}]}